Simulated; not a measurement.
{"series": "Ordered monolayers: R = 11-aminoundecyl; bare Cu(111); 5.21 molecules per nm²", "what_changes": "the head", "about": "These values are gathered from the members' own records, and the series may have further members that aren't given here. A pair of members is compared in the methods that have both. The methods disagree on it if two put it in opposite orders, each by more than any stated margin, and it's otherwise too close to tell if one is within that margin. Signs are counted likewise. A percentage is null where the mean size is within the margin. Agreement between methods doesn't show that they're right.", "quantities": [{"quantity": "the energy of the equation, per molecule, in eV", "methods_and_checks": ["Plane-wave PAW DFT in VASP 6.6.1, at 0 K with no vibrations. rev-vdW-DF2 relaxed the structures, and r²SCAN+rVV10, optB88-vdW and BEEF-vdW are single points on those. These calculations missed our marks against measured monolayers, as their changes of work function are off by 69 to 87%, mostly too negative, and their energies are unchecked. A second, harder search of 55 random layers found a packing over 0.1 eV lower for 3 of them, by up to 0.3 eV (16%). It moved their changes of work function, which depend strongly on the packing, by about 0.14 eV (12%) on average, and by up to 1.6 eV."], "members": [{"member": "R–COOH → RCOO* + ½ H₂", "rev-vdW-DF2": -1.51, "r²SCAN+rVV10": -1.77, "optB88-vdW": -2.04, "BEEF-vdW": -0.97}, {"member": "R–PO(OH)₂ → RPO₃H* + ½ H₂", "rev-vdW-DF2": -2.24, "r²SCAN+rVV10": -2.59, "optB88-vdW": -2.79, "BEEF-vdW": -1.39}, {"member": "R–SH → RS* + ½ H₂", "rev-vdW-DF2": -2.06, "r²SCAN+rVV10": -2.34, "optB88-vdW": -2.45, "BEEF-vdW": -1.29}], "agreement": {"margin": 0.1, "all methods": {"on_each_member's_sign": {"agree": 3, "disagree": 0}, "on_each_pair's_order": {"agree": 2, "disagree": 0, "too_close_to_tell": 1}}, "r²SCAN+rVV10 against rev-vdW-DF2": {"on_each_member's_sign": {"agree": 3, "disagree": 0}, "on_each_pair's_order": {"agree": 3, "disagree": 0}, "mean_difference": -0.297, "mean_absolute_difference_as_percent_of_the_mean_size": 15.3, "mean_absolute_difference_in_changes_between_members_as_percent_of_their_mean_size": 12.3}, "optB88-vdW against rev-vdW-DF2": {"on_each_member's_sign": {"agree": 3, "disagree": 0}, "on_each_pair's_order": {"agree": 3, "disagree": 0}, "mean_difference": -0.49, "mean_absolute_difference_as_percent_of_the_mean_size": 25.3, "mean_absolute_difference_in_changes_between_members_as_percent_of_their_mean_size": 21.9}, "BEEF-vdW against rev-vdW-DF2": {"on_each_member's_sign": {"agree": 3, "disagree": 0}, "on_each_pair's_order": {"agree": 2, "disagree": 0, "too_close_to_tell": 1}, "mean_difference": 0.72, "mean_absolute_difference_as_percent_of_the_mean_size": 37.2, "mean_absolute_difference_in_changes_between_members_as_percent_of_their_mean_size": 42.5}}}, {"quantity": "the change of work function, in eV", "methods_and_checks": ["Plane-wave PAW DFT in VASP 6.6.1, at 0 K with no vibrations. rev-vdW-DF2 relaxed the structures, and r²SCAN+rVV10, optB88-vdW and BEEF-vdW are single points on those. These calculations missed our marks against measured monolayers, as their changes of work function are off by 69 to 87%, mostly too negative, and their energies are unchecked. A second, harder search of 55 random layers found a packing over 0.1 eV lower for 3 of them, by up to 0.3 eV (16%). It moved their changes of work function, which depend strongly on the packing, by about 0.14 eV (12%) on average, and by up to 1.6 eV."], "members": [{"member": "R–COOH → RCOO* + ½ H₂", "rev-vdW-DF2": -0.66, "r²SCAN+rVV10": -0.73, "optB88-vdW": -0.56, "BEEF-vdW": -0.47}, {"member": "R–PO(OH)₂ → RPO₃H* + ½ H₂", "rev-vdW-DF2": -0.94, "r²SCAN+rVV10": -1.0, "optB88-vdW": -0.88, "BEEF-vdW": -0.76}, {"member": "R–SH → RS* + ½ H₂", "rev-vdW-DF2": -1.02, "r²SCAN+rVV10": -1.08, "optB88-vdW": -1.0, "BEEF-vdW": -0.85}], "agreement": {"margin": 0.3, "all methods": {"on_each_member's_sign": {"agree": 3, "disagree": 0}, "on_each_pair's_order": {"agree": 1, "disagree": 0, "too_close_to_tell": 2}}, "r²SCAN+rVV10 against rev-vdW-DF2": {"on_each_member's_sign": {"agree": 3, "disagree": 0}, "on_each_pair's_order": {"agree": 1, "disagree": 0, "too_close_to_tell": 2}, "mean_difference": -0.0633, "mean_absolute_difference_as_percent_of_the_mean_size": 7.3, "mean_absolute_difference_in_changes_between_members_as_percent_of_their_mean_size": null}, "optB88-vdW against rev-vdW-DF2": {"on_each_member's_sign": {"agree": 3, "disagree": 0}, "on_each_pair's_order": {"agree": 1, "disagree": 0, "too_close_to_tell": 2}, "mean_difference": 0.06, "mean_absolute_difference_as_percent_of_the_mean_size": 6.9, "mean_absolute_difference_in_changes_between_members_as_percent_of_their_mean_size": null}, "BEEF-vdW against rev-vdW-DF2": {"on_each_member's_sign": {"agree": 3, "disagree": 0}, "on_each_pair's_order": {"agree": 1, "disagree": 0, "too_close_to_tell": 2}, "mean_difference": 0.18, "mean_absolute_difference_as_percent_of_the_mean_size": 20.6, "mean_absolute_difference_in_changes_between_members_as_percent_of_their_mean_size": null}}}]}